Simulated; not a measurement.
{"series": "Fe clusters on bare β-Si₃N₄(0001)", "what_changes": "the number of atoms", "about": "These values are gathered from the members' own records, and the series may have further members that aren't given here. A pair of members is compared in the methods that have both. The methods disagree on it if two put it in opposite orders, each by more than any stated margin, and it's otherwise too close to tell if one is within that margin. Signs are counted likewise. A percentage is null where the mean size is within the margin. Agreement between methods doesn't show that they're right.", "quantities": [{"quantity": "binding of the last atom, against a lone adatom, in eV", "methods_and_checks": ["Slab DFT in our DFT code, on the lowest flat and heaped clusters that a search with learned potentials and DFT found. Each semilocal method relaxed those, and any hybrid's or VASP's values are single points. A positive binding is a gain. One that breaks or much stretches a bond of the slab counts as reacted, and is used only where no other was found, or where most clusters react. A cluster is heaped if an atom sits on top of others, or stands over 1.2 Å above one and clearly further from the slab, so an upright one counts. Any other is called flat, and can be tilted, puckered or even three-dimensional. Either may be a saddle. This method missed our own marks against measurements. In r²SCAN+rVV10, dimers' binding on metals had a median error of 47% (0.09 eV; always guessing the measured median gives 34%), too strong in 6 of 14, with the right sign in 10 of 11 changes over 0.1 eV. Lone atoms' binding, nearly all on metals, had a median error of 26% (0.53 eV; always guessing the measured median gives 15%), too strong in 21 of 26, with the right sign in 48 of 62 changes over 0.1 eV. Whether the flat cluster of six is the lower gave the observed wetting in 50 of 59 pairs, and wrongly said 'wets' in 9 and 'does not wet' in 0, while guessing that metals alone are wetted gets 50. No nitride, silica or passivated face was among these. The search can miss a form's lowest cluster, and the slab, its mesh or a sheet's cell can be too small. A search of twice the effort from another seed, on 25 random pairs whose surface mostly stays intact, ended over 0.1 eV lower for 8 of 129 structures and as much higher for 1 (by at most 1.2 eV, or 11% of that one's binding against free atoms). It found 6 forms that the first hadn't, and missed 3. With a denser mesh (and a metal one layer thicker) or a wider sheet, the binding per atom of 12 clusters of four against free atoms moved by at most 0.09 eV (2%). Heaped less flat moved by at most 0.11 eV (10% of its mean size), but for one case whose new search missed the lowest heap, by 2.0 eV."], "members": [{"member": "2 atoms", "r²SCAN+rVV10": -0.56, "PBEsol": -0.25, "rev-vdW-DF2": -0.27, "HSE06+D3(BJ)": -0.71}, {"member": "3 atoms", "note": "Its heaped form reaches 1.7 Å deeper than the flat one, into the surface or a hollow of it, and so isn't a mound on top. Its own record lists doubts.", "r²SCAN+rVV10": 0.14, "PBEsol": 0.35, "rev-vdW-DF2": 0.42}, {"member": "5 atoms", "note": "Its own record lists doubts.", "r²SCAN+rVV10": -1.43, "PBEsol": -1.11, "rev-vdW-DF2": -0.94}, {"member": "6 atoms", "note": "Its flat form's atoms differ in height by 1.2 Å, so that form isn't a level layer. Its own record lists doubts.", "r²SCAN+rVV10": -0.12, "PBEsol": -0.3, "rev-vdW-DF2": -0.3}], "agreement": {"margin": 0.05, "all methods": {"on_each_member's_sign": {"agree": 4, "disagree": 0}, "on_each_pair's_order": {"agree": 5, "disagree": 0, "too_close_to_tell": 1}}, "PBEsol against r²SCAN+rVV10": {"on_each_member's_sign": {"agree": 4, "disagree": 0}, "on_each_pair's_order": {"agree": 5, "disagree": 0, "too_close_to_tell": 1}, "mean_difference": 0.165, "mean_absolute_difference_as_percent_of_the_mean_size": 45.3, "mean_absolute_difference_in_changes_between_members_as_percent_of_their_mean_size": 31.1}, "rev-vdW-DF2 against r²SCAN+rVV10": {"on_each_member's_sign": {"agree": 4, "disagree": 0}, "on_each_pair's_order": {"agree": 5, "disagree": 0, "too_close_to_tell": 1}, "mean_difference": 0.22, "mean_absolute_difference_as_percent_of_the_mean_size": 55.1, "mean_absolute_difference_in_changes_between_members_as_percent_of_their_mean_size": 39.2}}}, {"quantity": "energy per atom over the bulk metal, in eV", "methods_and_checks": ["Slab DFT in our DFT code, on the lowest flat and heaped clusters that a search with learned potentials and DFT found. Each semilocal method relaxed those, and any hybrid's or VASP's values are single points. A positive binding is a gain. One that breaks or much stretches a bond of the slab counts as reacted, and is used only where no other was found, or where most clusters react. A cluster is heaped if an atom sits on top of others, or stands over 1.2 Å above one and clearly further from the slab, so an upright one counts. Any other is called flat, and can be tilted, puckered or even three-dimensional. Either may be a saddle. This method missed our own marks against measurements. In r²SCAN+rVV10, dimers' binding on metals had a median error of 47% (0.09 eV; always guessing the measured median gives 34%), too strong in 6 of 14, with the right sign in 10 of 11 changes over 0.1 eV. Lone atoms' binding, nearly all on metals, had a median error of 26% (0.53 eV; always guessing the measured median gives 15%), too strong in 21 of 26, with the right sign in 48 of 62 changes over 0.1 eV. Whether the flat cluster of six is the lower gave the observed wetting in 50 of 59 pairs, and wrongly said 'wets' in 9 and 'does not wet' in 0, while guessing that metals alone are wetted gets 50. No nitride, silica or passivated face was among these. The search can miss a form's lowest cluster, and the slab, its mesh or a sheet's cell can be too small. A search of twice the effort from another seed, on 25 random pairs whose surface mostly stays intact, ended over 0.1 eV lower for 8 of 129 structures and as much higher for 1 (by at most 1.2 eV, or 11% of that one's binding against free atoms). It found 6 forms that the first hadn't, and missed 3. With a denser mesh (and a metal one layer thicker) or a wider sheet, the binding per atom of 12 clusters of four against free atoms moved by at most 0.09 eV (2%). Heaped less flat moved by at most 0.11 eV (10% of its mean size), but for one case whose new search missed the lowest heap, by 2.0 eV."], "members": [{"member": "2 atoms", "r²SCAN+rVV10": 0.33, "PBEsol": 0.63, "rev-vdW-DF2": 0.56}, {"member": "3 atoms", "note": "Its heaped form reaches 1.7 Å deeper than the flat one, into the surface or a hollow of it, and so isn't a mound on top. Its own record lists doubts.", "r²SCAN+rVV10": 0.2, "PBEsol": 0.48, "rev-vdW-DF2": 0.37}, {"member": "4 atoms", "note": "Its heaped form reaches 1.3 Å deeper than the flat one, into the surface or a hollow of it, and so isn't a mound on top. Its own record lists doubts.", "r²SCAN+rVV10": 0.22, "PBEsol": 0.48, "rev-vdW-DF2": 0.42}, {"member": "5 atoms", "note": "Its own record lists doubts.", "r²SCAN+rVV10": 0.47, "PBEsol": 0.71, "rev-vdW-DF2": 0.61}, {"member": "6 atoms", "note": "Its flat form's atoms differ in height by 1.2 Å, so that form isn't a level layer. Its own record lists doubts.", "r²SCAN+rVV10": 0.42, "PBEsol": 0.73, "rev-vdW-DF2": 0.63}], "agreement": {"margin": 0.04, "all methods": {"on_each_member's_sign": {"agree": 5, "disagree": 0}, "on_each_pair's_order": {"agree": 8, "disagree": 0, "too_close_to_tell": 2}}, "PBEsol against r²SCAN+rVV10": {"on_each_member's_sign": {"agree": 5, "disagree": 0}, "on_each_pair's_order": {"agree": 8, "disagree": 0, "too_close_to_tell": 2}, "mean_difference": 0.278, "mean_absolute_difference_as_percent_of_the_mean_size": 84.8, "mean_absolute_difference_in_changes_between_members_as_percent_of_their_mean_size": 24.3}, "rev-vdW-DF2 against r²SCAN+rVV10": {"on_each_member's_sign": {"agree": 5, "disagree": 0}, "on_each_pair's_order": {"agree": 8, "disagree": 0, "too_close_to_tell": 2}, "mean_difference": 0.19, "mean_absolute_difference_as_percent_of_the_mean_size": 57.9, "mean_absolute_difference_in_changes_between_members_as_percent_of_their_mean_size": 29.7}}}, {"quantity": "heaped less flat, for the whole cluster (positive if flat is lower), in eV", "methods_and_checks": ["Slab DFT in our DFT code, on the lowest flat and heaped clusters that a search with learned potentials and DFT found. Each semilocal method relaxed those, and any hybrid's or VASP's values are single points. A positive binding is a gain. One that breaks or much stretches a bond of the slab counts as reacted, and is used only where no other was found, or where most clusters react. A cluster is heaped if an atom sits on top of others, or stands over 1.2 Å above one and clearly further from the slab, so an upright one counts. Any other is called flat, and can be tilted, puckered or even three-dimensional. Either may be a saddle. This method missed our own marks against measurements. In r²SCAN+rVV10, dimers' binding on metals had a median error of 47% (0.09 eV; always guessing the measured median gives 34%), too strong in 6 of 14, with the right sign in 10 of 11 changes over 0.1 eV. Lone atoms' binding, nearly all on metals, had a median error of 26% (0.53 eV; always guessing the measured median gives 15%), too strong in 21 of 26, with the right sign in 48 of 62 changes over 0.1 eV. Whether the flat cluster of six is the lower gave the observed wetting in 50 of 59 pairs, and wrongly said 'wets' in 9 and 'does not wet' in 0, while guessing that metals alone are wetted gets 50. No nitride, silica or passivated face was among these. The search can miss a form's lowest cluster, and the slab, its mesh or a sheet's cell can be too small. A search of twice the effort from another seed, on 25 random pairs whose surface mostly stays intact, ended over 0.1 eV lower for 8 of 129 structures and as much higher for 1 (by at most 1.2 eV, or 11% of that one's binding against free atoms). It found 6 forms that the first hadn't, and missed 3. With a denser mesh (and a metal one layer thicker) or a wider sheet, the binding per atom of 12 clusters of four against free atoms moved by at most 0.09 eV (2%). Heaped less flat moved by at most 0.11 eV (10% of its mean size), but for one case whose new search missed the lowest heap, by 2.0 eV."], "members": [{"member": "3 atoms", "note": "Its heaped form reaches 1.7 Å deeper than the flat one, into the surface or a hollow of it, and so isn't a mound on top. Its own record lists doubts.", "r²SCAN+rVV10": 1.08, "PBEsol": 1.36, "rev-vdW-DF2": 1.35}, {"member": "4 atoms", "note": "Its heaped form reaches 1.3 Å deeper than the flat one, into the surface or a hollow of it, and so isn't a mound on top. Its own record lists doubts.", "r²SCAN+rVV10": -0.17, "PBEsol": -0.44, "rev-vdW-DF2": -0.21, "HSE06+D3(BJ)": 0.52}, {"member": "5 atoms", "note": "Its own record lists doubts.", "r²SCAN+rVV10": 0.2, "PBEsol": 0.04, "rev-vdW-DF2": 0.06}, {"member": "6 atoms", "note": "Its flat form's atoms differ in height by 1.2 Å, so that form isn't a level layer. Its own record lists doubts.", "r²SCAN+rVV10": 1.03, "PBEsol": 0.79, "rev-vdW-DF2": 0.72, "HSE06+D3(BJ)": 1.82}], "agreement": {"margin": 0.05, "all methods": {"on_each_member's_sign": {"agree": 2, "disagree": 1, "too_close_to_tell": 1}, "on_each_pair's_order": {"agree": 5, "disagree": 0, "too_close_to_tell": 1}}, "PBEsol against r²SCAN+rVV10": {"on_each_member's_sign": {"agree": 3, "disagree": 0, "too_close_to_tell": 1}, "on_each_pair's_order": {"agree": 5, "disagree": 0, "too_close_to_tell": 1}, "mean_difference": -0.0975, "mean_absolute_difference_as_percent_of_the_mean_size": 38.3, "mean_absolute_difference_in_changes_between_members_as_percent_of_their_mean_size": 37.8}, "rev-vdW-DF2 against r²SCAN+rVV10": {"on_each_member's_sign": {"agree": 4, "disagree": 0}, "on_each_pair's_order": {"agree": 5, "disagree": 0, "too_close_to_tell": 1}, "mean_difference": -0.055, "mean_absolute_difference_as_percent_of_the_mean_size": 30.6, "mean_absolute_difference_in_changes_between_members_as_percent_of_their_mean_size": 40.2}, "HSE06+D3(BJ) against r²SCAN+rVV10": {"on_each_member's_sign": {"agree": 1, "disagree": 1}, "on_each_pair's_order": {"agree": 1, "disagree": 0}, "mean_difference": 0.74, "mean_absolute_difference_as_percent_of_the_mean_size": 123.3, "mean_absolute_difference_in_changes_between_members_as_percent_of_their_mean_size": 8.3}}}]}